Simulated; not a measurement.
{"material": "P4₂/mnm MgF₂(101) on Pmc2₁ AlInN₂(110) [wurtzite (10-10)]", "family": "junctions of semiconductors and insulators", "design": {"substrate": "AlInN2", "film": "MgF2", "fit": 1}, "method": "One abrupt interface between two stoichiometric slabs in vacuum, at 0 K, with the film strained to the substrate. Indices are on the axes of each space group's standard setting. Each crystal was relaxed beforehand in r²SCAN+rVV10 in VASP. The learned potential PET-MAD ranked its faces and endings, and with D3 chose the arrangement, and but for magnetic metals and some other magnets set the film's thinning and inner displacements and each slab's far face, which DFT holds as they are. r²SCAN+rVV10 in our DFT code (PAW, 480 eV, dipole correction) relaxed up to 6 Å on each side of the interface, and the same atoms of each slab alone, for up to three pairs of endings. The values are those of the pair with the highest work of separation less the cost of its two cuts, which is the potential's less what the bare slabs gain in DFT. Band edges are those of the unstrained bulk crystals in HSE06, plus any spin–orbit shift from r²SCAN in VASP, lined up by the atoms' potentials in each slab's middle, and followed to the interface along any field there.", "check_against_measurements": {"summary": "The valence offsets were compared with published measurements on 103 pairs, whatever face was measured, and the conduction offsets on 40, many of them derived from measured gaps. They were 0.91 and 0.93 eV off (root mean square). Half of the valence offsets were within 0.38 eV, but 19 missed by over 1 eV, and the worst by 3.9 eV. Sorted afterwards, those with a face that is said to be made neutral by a partly filled plane, or with a warning of a field, did no better than predicting no change, and those with a gap of over 6 eV were about 1.2 eV off. The work and the dipole are unchecked. About a fifth of the library was added after this comparison: most of its magnets, ordered alloys and semimetals, every crystal of over 24 atoms, and those with Pr, Nd or a noble gas.", "properties": {"valence offset": {"bar": "missed, with a mean error in a change of 0.92 eV, against a bar of 0.35 and 1.76 for predicting no change", "least_change_taken_as_resolved": "0.95 eV"}, "conduction offset": {"bar": "missed, with a mean error in a change of 0.70 eV, against a bar of 0.35 and 1.42 for predicting no change", "least_change_taken_as_resolved": "0.95 eV"}}}, "warnings": ["AlInN₂ is a small ordered cell, which stands for a crystal whose mixed atoms are usually disordered. Its gap and band edges may differ from a random one's by a few tenths of an eV.", "Nothing tests how far the two crystals would react in time, or whether this interface could be grown. Other faces, endings or oxygen contents can give very different values."], "caution": "Some of these results are doubtful; see the notes after them.", "substrate": {"formula": "AlInN2", "space_group": "Pmc2_1", "lattice_lengths_A": [3.288, 5.762, 5.368], "face": "(110)", "cells_in_the_ending": 1, "outer_planes_before_relaxing": "AlInN₂, AlInN₂ at 1.0 Å, AlInN₂ at 2.9 Å", "on_the_relaxed_bare_face": "each element's outermost atom lies at a depth of 0.0 Å for N, 0.0 Å for In and 0.3 Å for Al", "hse06_gap_eV": 2.51, "r2scan_rvv10_gap_without_spin_orbit_coupling_eV": 1.75, "spin_orbit_coupling_included": true, "bare_ionisation_energy_eV": 6.1, "bare_electron_affinity_eV": 3.59}, "film": {"formula": "MgF2", "space_group": "P4_2/mnm", "lattice_lengths_A": [4.586, 4.586, 3.027], "face": "(101)", "cells_in_the_ending": 1, "outer_planes_before_relaxing": "F₂, Mg₂ at 0.8 Å, F₂ at 1.5 Å, F₂ at 2.5 Å", "on_the_relaxed_bare_face": "each element's outermost atom lies at a depth of 0.0 Å for F and 0.8 Å for Mg", "note": "The lattice lengths are the unstrained crystal's, and the bare levels the strained film's.", "hse06_gap_eV": 9.63, "r2scan_rvv10_gap_without_spin_orbit_coupling_eV": 8.14, "spin_orbit_coupling_included": false, "bare_ionisation_energy_eV": 10.79, "bare_electron_affinity_eV": 1.15}, "fit": "3 cells of MgF₂(101) on 2 of AlInN₂(110), with [10-1] along [001], in 71.2 Å² and 256 atoms; the film is strained by −2.3% and −3.6% in the plane and +2.5% along its normal", "values": {"valence_offset_eV": -4.56, "conduction_offset_eV": 2.56, "work_of_separation_J_per_m2": 1.11, "shortest_distance_across_A": 1.78, "interface_dipole_eV": 0.13, "alignment": "straddling (type I), with the lower conduction edge in AlInN₂ and the higher valence edge in AlInN₂"}, "standard_errors": {}, "definitions": {"valence_offset_eV": "The film's valence edge less the substrate's.", "conduction_offset_eV": "The film's conduction edge less the substrate's.", "work_of_separation_J_per_m2": "The energy to part the interface into two relaxed slabs, with the film still strained.", "shortest_distance_across_A": "The shortest distance between an atom of the substrate and one of the film.", "interface_dipole_eV": "How far joining raises the film's levels against the substrate's, from where a common vacuum level puts them."}, "search": ["the learned potential PET-MAD, with D3's dispersion, relaxed 32 placings, and has a work of separation of 1.13 J/m² for this one", "AlInN₂ ends, before relaxing and in one cell of its face, in AlInN₂, AlInN₂ at 1.0 Å, AlInN₂ at 2.9 Å", "MgF₂ ends, before relaxing and in one cell of its face, in F₂, Mg₂ at 0.8 Å, F₂ at 1.5 Å, F₂ at 2.5 Å", "AlInN₂'s indices are on its ordered cell's axes, and its (110) is the (10-10) face of its parent wurtzite"], "other_endings": [], "bonding": "shortest distance across 1.78 Å (F–Al, the film's atom first); contacts within 1.17 times their covalent radii and 0.7 Å of both atoms' shortest: F–Al 2.8 per nm² at 1.78–1.79 Å, Mg–N 5.6 per nm² at 2.07–2.45 Å, F–In 2.8 per nm² at 2.10–2.29 Å, Mg–Al 1.4 per nm² at 2.72 Å", "structure": {"cell_A": [[5.368, 0.0, 0.0], [0.0, 13.268, 0.0], [0.0, 0.0, 53.76]], "symbols": "N In Al N N Al In N N In Al N N Al In N N In Al N N Al In N N In Al N N Al In N N In Al N N Al In N N In Al N N Al In N N In Al N N Al In N N In Al N N Al In N N In Al N N Al In N N In Al N N Al In N N In Al N N Al In N N In Al N N Al In N N In Al N N Al In N N In Al N N Al In N F F Mg Mg F F F F Mg Mg F F F F Mg Mg F F F F Mg Mg F F F F Mg Mg F F F F Mg Mg F F F F Mg Mg F F F F Mg Mg F F F F Mg Mg F F F F Mg Mg F F F F Mg Mg F F F F Mg Mg F F F F Mg Mg F F F F Mg Mg F F F F Mg Mg F F F F Mg Mg F F F F Mg Mg F F F F Mg Mg F F F F Mg Mg F F F F Mg Mg F F F F Mg Mg F F F F Mg Mg F F F F Mg Mg F F F F Mg Mg F F", "substrate_atoms": 112, "positions_from_the_learned_potential_A": [[4.82, 4.43, 6.99], [2.78, 4.37, 7.01], [2.8, 0.99, 7.28], [4.52, 0.83, 6.97], [1.85, 6.12, 7.71], [5.33, 6.02, 7.78], [5.32, 2.57, 7.77], [2.12, 2.56, 7.95], [4.87, 6.08, 9.71], [2.69, 5.98, 9.77], [2.7, 2.61, 9.82], [4.57, 2.47, 9.83], [1.89, 1.12, 10.6], [5.37, 1.01, 10.68], [5.35, 4.24, 10.7], [2.16, 4.17, 10.78], [4.87, 1.07, 12.54], [2.69, 1.0, 12.58], [2.7, 4.24, 12.62], [4.57, 4.1, 12.7], [1.89, 2.76, 13.47], [0.01, 2.63, 13.54], [0.0, 5.87, 13.59], [2.19, 5.8, 13.62], [4.87, 2.69, 15.4], [2.69, 2.63, 15.44], [2.7, 5.87, 15.48], [4.57, 5.73, 15.56], [1.89, 4.39, 16.32], [0.01, 4.26, 16.4], [0.0, 0.86, 16.44], [2.19, 0.8, 16.48], [4.87, 4.32, 18.25], [2.69, 4.26, 18.29], [2.7, 0.86, 18.34], [4.57, 0.73, 18.41], [1.89, 6.02, 19.18], [0.01, 5.89, 19.25], [0.0, 2.49, 19.3], [2.19, 2.43, 19.34], [4.85, 5.96, 21.1], [2.66, 5.88, 21.18], [2.68, 2.5, 21.23], [4.57, 2.37, 21.26], [1.89, 1.02, 22.09], [0.01, 0.88, 22.08], [5.35, 4.14, 22.12], [2.16, 4.06, 22.23], [4.8, 0.92, 23.91], [2.63, 0.84, 24.16], [2.64, 4.13, 24.15], [4.53, 4.02, 24.12], [1.83, 2.66, 24.97], [0.02, 2.48, 24.73], [0.06, 5.75, 24.88], [2.15, 5.73, 25.12], [4.82, 11.07, 6.99], [2.78, 11.0, 7.01], [2.8, 7.62, 7.28], [4.52, 7.46, 6.97], [1.85, 12.76, 7.71], [5.33, 12.66, 7.78], [5.32, 9.2, 7.77], [2.12, 9.2, 7.95], [4.87, 12.71, 9.71], [2.69, 12.61, 9.77], [2.7, 9.25, 9.82], [4.57, 9.11, 9.83], [1.89, 7.75, 10.6], [5.37, 7.64, 10.68], [5.35, 10.87, 10.7], [2.16, 10.8, 10.78], [4.87, 7.7, 12.54], [2.69, 7.63, 12.58], [2.7, 10.87, 12.62], [4.57, 10.74, 12.7], [1.89, 9.4, 13.47], [0.01, 9.26, 13.54], [0.0, 12.5, 13.59], [2.19, 12.43, 13.62], [4.87, 9.33, 15.4], [2.69, 9.26, 15.44], [2.7, 12.5, 15.48], [4.57, 12.37, 15.56], [1.89, 11.03, 16.32], [0.01, 10.89, 16.4], [0.0, 7.5, 16.44], [2.19, 7.43, 16.48], [4.87, 10.96, 18.25], [2.69, 10.89, 18.29], [2.7, 7.5, 18.34], [4.57, 7.36, 18.41], [1.89, 12.66, 19.18], [0.01, 12.52, 19.25], [0.0, 9.13, 19.3], [2.19, 9.06, 19.34], [4.86, 12.6, 21.09], [2.68, 12.57, 21.14], [2.7, 9.1, 21.17], [4.59, 9.0, 21.27], [1.9, 7.65, 22.07], [0.02, 7.51, 22.08], [0.02, 10.79, 22.1], [2.19, 10.7, 22.04], [4.84, 7.57, 23.94], [2.66, 7.54, 24.12], [2.69, 10.74, 23.86], [4.56, 10.65, 24.09], [1.89, 9.37, 24.79], [0.08, 9.16, 24.73], [0.06, 12.42, 24.95], [2.14, 12.16, 24.91], [1.22, 2.79, 46.79], [3.91, 2.2, 46.79], [2.36, 1.51, 45.96], [5.05, 3.48, 45.96], [3.44, 4.44, 45.25], [0.75, 4.97, 45.25], [4.96, 2.74, 44.15], [2.28, 2.25, 44.15], [0.71, 1.37, 43.39], [3.39, 3.62, 43.39], [1.84, 4.47, 42.58], [4.52, 4.94, 42.58], [3.34, 2.72, 41.6], [0.66, 2.27, 41.6], [4.48, 1.39, 40.79], [1.79, 3.6, 40.79], [0.24, 4.48, 39.98], [2.92, 4.93, 39.99], [1.72, 2.72, 39.01], [4.4, 2.27, 39.01], [2.85, 1.39, 38.2], [0.16, 3.6, 38.2], [3.98, 4.48, 37.39], [1.3, 4.93, 37.4], [0.09, 2.72, 36.42], [2.77, 2.27, 36.42], [1.22, 1.39, 35.61], [3.9, 3.6, 35.61], [2.35, 4.48, 34.81], [5.04, 4.93, 34.81], [3.83, 2.72, 33.83], [1.14, 2.27, 33.83], [4.96, 1.39, 33.03], [2.27, 3.6, 33.03], [0.72, 4.46, 32.22], [3.39, 4.94, 32.21], [2.26, 2.73, 31.2], [4.97, 2.21, 31.2], [3.37, 1.37, 30.45], [0.71, 3.62, 30.43], [4.4, 4.33, 29.71], [1.7, 5.05, 29.6], [0.76, 2.78, 28.63], [3.44, 1.98, 28.54], [1.85, 2.42, 27.04], [4.48, 3.56, 27.94], [2.77, 4.12, 27.35], [0.07, 5.04, 27.07], [1.22, 7.21, 46.79], [3.91, 6.62, 46.79], [2.36, 5.93, 45.96], [5.05, 7.9, 45.96], [3.44, 8.86, 45.25], [0.75, 9.39, 45.25], [4.96, 7.16, 44.15], [2.28, 6.67, 44.15], [0.71, 5.79, 43.39], [3.39, 8.04, 43.39], [1.84, 8.9, 42.58], [4.52, 9.36, 42.58], [3.34, 7.14, 41.6], [0.66, 6.7, 41.6], [4.48, 5.81, 40.79], [1.79, 8.02, 40.79], [0.24, 8.91, 39.98], [2.92, 9.35, 39.99], [1.72, 7.14, 39.01], [4.4, 6.7, 39.01], [2.85, 5.81, 38.2], [0.16, 8.02, 38.2], [3.98, 8.91, 37.39], [1.3, 9.35, 37.4], [0.09, 7.14, 36.42], [2.77, 6.7, 36.42], [1.22, 5.81, 35.61], [3.9, 8.02, 35.61], [2.35, 8.91, 34.81], [5.04, 9.35, 34.81], [3.83, 7.14, 33.83], [1.14, 6.7, 33.83], [4.96, 5.81, 33.03], [2.27, 8.02, 33.03], [0.69, 8.86, 32.24], [3.39, 9.37, 32.22], [2.25, 7.18, 31.19], [4.92, 6.65, 31.16], [3.32, 5.79, 30.4], [0.68, 8.03, 30.39], [4.42, 8.92, 29.64], [1.64, 9.5, 29.74], [0.67, 7.23, 28.45], [3.43, 6.49, 28.51], [1.83, 5.83, 27.57], [4.36, 8.07, 27.94], [2.71, 8.67, 27.33], [5.1, 9.1, 26.48], [1.22, 11.64, 46.79], [3.91, 11.05, 46.79], [2.36, 10.36, 45.96], [5.05, 12.32, 45.96], [3.44, 0.02, 45.25], [0.75, 0.55, 45.25], [4.96, 11.58, 44.15], [2.28, 11.09, 44.15], [0.71, 10.22, 43.39], [3.39, 12.46, 43.39], [1.84, 0.05, 42.58], [4.52, 0.52, 42.58], [3.34, 11.56, 41.6], [0.66, 11.12, 41.6], [4.48, 10.23, 40.79], [1.79, 12.45, 40.79], [0.24, 0.06, 39.98], [2.92, 0.51, 39.99], [1.72, 11.56, 39.01], [4.4, 11.12, 39.01], [2.85, 10.23, 38.2], [0.16, 12.45, 38.2], [3.98, 0.06, 37.39], [1.3, 0.51, 37.4], [0.09, 11.56, 36.42], [2.77, 11.12, 36.42], [1.22, 10.23, 35.61], [3.9, 12.45, 35.61], [2.35, 0.06, 34.81], [5.04, 0.51, 34.81], [3.83, 11.56, 33.83], [1.14, 11.12, 33.83], [4.96, 10.23, 33.03], [2.27, 12.45, 33.03], [0.72, 0.05, 32.24], [3.41, 0.51, 32.22], [2.21, 11.56, 31.28], [4.87, 11.09, 31.16], [3.24, 10.21, 30.4], [0.66, 12.45, 30.5], [4.51, 13.2, 29.62], [1.97, 0.26, 29.65], [4.66, 12.62, 26.88], [2.82, 11.24, 28.25], [2.37, 10.37, 26.54], [3.27, 13.11, 28.08], [1.87, 0.56, 27.04], [4.88, 2.36, 26.43]], "relaxed_positions_A": [[4.82, 4.43, 6.99], [2.78, 4.37, 7.01], [2.8, 0.99, 7.28], [4.52, 0.83, 6.97], [1.85, 6.12, 7.71], [5.33, 6.02, 7.78], [5.32, 2.57, 7.77], [2.12, 2.56, 7.95], [4.87, 6.08, 9.71], [2.69, 5.98, 9.77], [2.7, 2.61, 9.82], [4.57, 2.47, 9.83], [1.89, 1.12, 10.6], [5.37, 1.01, 10.68], [5.35, 4.24, 10.7], [2.16, 4.17, 10.78], [4.87, 1.07, 12.54], [2.69, 1.0, 12.58], [2.7, 4.24, 12.62], [4.57, 4.1, 12.7], [1.89, 2.76, 13.47], [0.01, 2.63, 13.54], [0.0, 5.87, 13.59], [2.19, 5.8, 13.62], [4.87, 2.69, 15.4], [2.69, 2.63, 15.44], [2.7, 5.87, 15.48], [4.57, 5.73, 15.56], [1.89, 4.39, 16.32], [0.01, 4.26, 16.4], [0.0, 0.86, 16.44], [2.19, 0.8, 16.48], [4.87, 4.32, 18.25], [2.69, 4.26, 18.29], [2.7, 0.86, 18.34], [4.57, 0.73, 18.41], [1.89, 6.02, 19.18], [0.01, 5.89, 19.25], [0.0, 2.49, 19.3], [2.19, 2.43, 19.34], [4.86, 5.96, 21.1], [2.67, 5.89, 21.18], [2.68, 2.5, 21.23], [4.56, 2.37, 21.27], [1.89, 1.03, 22.1], [0.01, 0.88, 22.09], [5.36, 4.14, 22.13], [2.16, 4.07, 22.24], [4.81, 0.92, 23.92], [2.64, 0.85, 24.17], [2.64, 4.14, 24.16], [4.53, 4.02, 24.14], [1.83, 2.66, 24.99], [0.02, 2.48, 24.74], [0.06, 5.75, 24.89], [2.16, 5.74, 25.13], [4.82, 11.07, 6.99], [2.78, 11.0, 7.01], [2.8, 7.62, 7.28], [4.52, 7.46, 6.97], [1.85, 12.76, 7.71], [5.33, 12.66, 7.78], [5.32, 9.2, 7.77], [2.12, 9.2, 7.95], [4.87, 12.71, 9.71], [2.69, 12.61, 9.77], [2.7, 9.25, 9.82], [4.57, 9.11, 9.83], [1.89, 7.75, 10.6], [5.37, 7.64, 10.68], [5.35, 10.87, 10.7], [2.16, 10.8, 10.78], [4.87, 7.7, 12.54], [2.69, 7.63, 12.58], [2.7, 10.87, 12.62], [4.57, 10.74, 12.7], [1.89, 9.4, 13.47], [0.01, 9.26, 13.54], [0.0, 12.5, 13.59], [2.19, 12.43, 13.62], [4.87, 9.33, 15.4], [2.69, 9.26, 15.44], [2.7, 12.5, 15.48], [4.57, 12.37, 15.56], [1.89, 11.03, 16.32], [0.01, 10.89, 16.4], [0.0, 7.5, 16.44], [2.19, 7.43, 16.48], [4.87, 10.96, 18.25], [2.69, 10.89, 18.29], [2.7, 7.5, 18.34], [4.57, 7.36, 18.41], [1.89, 12.66, 19.18], [0.01, 12.52, 19.25], [0.0, 9.13, 19.3], [2.19, 9.06, 19.34], [4.87, 12.6, 21.09], [2.69, 12.58, 21.14], [2.7, 9.1, 21.17], [4.58, 8.99, 21.27], [1.9, 7.66, 22.08], [0.02, 7.51, 22.09], [0.02, 10.78, 22.1], [2.19, 10.7, 22.05], [4.84, 7.57, 23.95], [2.66, 7.56, 24.13], [2.69, 10.75, 23.86], [4.57, 10.66, 24.1], [1.89, 9.39, 24.81], [0.09, 9.16, 24.74], [0.08, 12.41, 24.96], [2.17, 12.16, 24.94], [1.23, 2.8, 46.8], [3.91, 2.21, 46.8], [2.36, 1.52, 45.97], [5.05, 3.48, 45.97], [3.44, 4.45, 45.26], [0.75, 4.98, 45.26], [4.96, 2.75, 44.16], [2.28, 2.26, 44.16], [0.71, 1.38, 43.4], [3.39, 3.63, 43.4], [1.84, 4.48, 42.6], [4.52, 4.95, 42.6], [3.34, 2.72, 41.61], [0.66, 2.28, 41.61], [4.48, 1.4, 40.8], [1.79, 3.61, 40.8], [0.24, 4.49, 39.99], [2.93, 4.94, 40.0], [1.72, 2.72, 39.02], [4.4, 2.28, 39.02], [2.85, 1.4, 38.21], [0.16, 3.61, 38.21], [3.98, 4.49, 37.41], [1.3, 4.94, 37.41], [0.09, 2.72, 36.43], [2.77, 2.28, 36.43], [1.22, 1.4, 35.63], [3.9, 3.61, 35.63], [2.35, 4.49, 34.82], [5.04, 4.94, 34.82], [3.83, 2.72, 33.85], [1.14, 2.28, 33.84], [4.96, 1.4, 33.04], [2.27, 3.61, 33.04], [0.72, 4.47, 32.24], [3.39, 4.96, 32.23], [2.26, 2.74, 31.22], [4.97, 2.22, 31.22], [3.38, 1.38, 30.46], [0.71, 3.63, 30.44], [4.4, 4.33, 29.73], [1.7, 5.07, 29.62], [0.76, 2.79, 28.65], [3.44, 1.98, 28.55], [1.84, 2.43, 27.05], [4.48, 3.58, 27.95], [2.75, 4.13, 27.37], [0.05, 5.06, 27.08], [1.23, 7.22, 46.8], [3.91, 6.63, 46.8], [2.36, 5.94, 45.97], [5.05, 7.91, 45.97], [3.44, 8.87, 45.26], [0.75, 9.4, 45.26], [4.96, 7.17, 44.16], [2.28, 6.68, 44.16], [0.71, 5.8, 43.4], [3.39, 8.05, 43.4], [1.84, 8.9, 42.6], [4.52, 9.37, 42.6], [3.34, 7.15, 41.61], [0.66, 6.7, 41.61], [4.48, 5.82, 40.8], [1.79, 8.03, 40.8], [0.24, 8.92, 39.99], [2.93, 9.36, 40.0], [1.72, 7.15, 39.02], [4.4, 6.7, 39.02], [2.85, 5.82, 38.21], [0.16, 8.03, 38.21], [3.98, 8.92, 37.41], [1.3, 9.36, 37.41], [0.09, 7.15, 36.43], [2.77, 6.7, 36.43], [1.22, 5.82, 35.63], [3.9, 8.03, 35.63], [2.35, 8.92, 34.82], [5.04, 9.36, 34.82], [3.83, 7.15, 33.85], [1.14, 6.7, 33.84], [4.96, 5.82, 33.04], [2.27, 8.03, 33.04], [0.68, 8.86, 32.26], [3.39, 9.38, 32.23], [2.25, 7.19, 31.21], [4.92, 6.65, 31.17], [3.32, 5.8, 30.4], [0.68, 8.04, 30.4], [4.41, 8.91, 29.65], [1.61, 9.54, 29.77], [0.67, 7.24, 28.47], [3.43, 6.5, 28.51], [1.83, 5.85, 27.55], [4.36, 8.07, 27.94], [2.7, 8.69, 27.35], [5.08, 9.11, 26.49], [1.23, 11.64, 46.8], [3.91, 11.06, 46.8], [2.36, 10.36, 45.97], [5.05, 12.33, 45.97], [3.44, 0.03, 45.26], [0.75, 0.55, 45.26], [4.96, 11.59, 44.16], [2.28, 11.1, 44.16], [0.71, 10.22, 43.4], [3.39, 12.47, 43.4], [1.84, 0.06, 42.6], [4.52, 0.53, 42.6], [3.34, 11.57, 41.61], [0.66, 11.13, 41.61], [4.48, 10.24, 40.8], [1.79, 12.46, 40.8], [0.24, 0.07, 39.99], [2.93, 0.52, 40.0], [1.72, 11.57, 39.02], [4.4, 11.13, 39.02], [2.85, 10.24, 38.21], [0.16, 12.46, 38.21], [3.98, 0.07, 37.41], [1.3, 0.52, 37.41], [0.09, 11.57, 36.43], [2.77, 11.13, 36.43], [1.22, 10.24, 35.63], [3.9, 12.46, 35.63], [2.35, 0.07, 34.82], [5.04, 0.52, 34.82], [3.83, 11.57, 33.85], [1.14, 11.13, 33.84], [4.96, 10.24, 33.04], [2.27, 12.46, 33.04], [0.71, 0.05, 32.25], [3.41, 0.53, 32.24], [2.21, 11.57, 31.3], [4.87, 11.09, 31.18], [3.23, 10.23, 30.39], [0.67, 12.44, 30.51], [4.52, 13.21, 29.64], [1.98, 0.26, 29.67], [4.68, 12.58, 26.9], [2.86, 11.24, 28.28], [2.41, 10.4, 26.54], [3.28, 13.13, 28.09], [1.88, 0.57, 27.06], [4.87, 2.37, 26.44]], "largest_force_eV_per_A": 0.013}, "notes_on_the_results": {"warnings": ["The joined cell has rearranged, moving an atom of F in MgF₂ by 2.4 Å, and another search could end elsewhere.", "The crystals have begun to react or mix, and the values include that. These atoms have lost at least half of their shortest bonds to their own crystal, and are bonded to the other: 1 F of MgF₂ (from Mg to Al), 1 F of MgF₂ (from Mg to In) and 1 Mg of MgF₂ (from F to N)."]}, "run_times": ["structure search with the learned potential PET-MAD and D3 (256 atoms): 931 s on 16 vCPUs (AMD EPYC).", "r²SCAN+rVV10 potentials and edges of a bulk crystal in our DFT code, 2 runs (6 to 8 atoms): 3 to 5 s each on 16 vCPUs (AMD EPYC).", "HSE06 band edges of a bulk crystal in our DFT code, 2 runs (6 to 8 atoms): 5 to 9 s each on 16 vCPUs (AMD EPYC, Intel Xeon).", "r²SCAN+rVV10 relaxation of a slab in our DFT code, 3 runs (112 to 256 atoms): 180 to 1,351 s each on 16 vCPUs (Intel Xeon).", "r²SCAN+rVV10 single point of a slab in our DFT code, 3 runs (112 to 256 atoms): 65 to 308 s each on 16 vCPUs (Intel Xeon)."]}